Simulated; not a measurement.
{"material": "amorphous As₂₉Ga₈Si₅Se₅₈", "family": "chalcogenide glasses", "design": {"Ge": 0, "As": 29, "Sb": 0, "Si": 5, "Ga": 8, "chalcogens": {"Se": 100}}, "nominal_atomic_percent": {"As": 29, "Ga": 8, "Si": 5, "Se": 58.0}, "method": "One small cell of this glass, which a learned potential quenched from the melt. r²SCAN-D3 in the DFT code relaxed the atoms without spin, in a cell whose volume the potential had set, and HSE06 was run on the result. A gap lies between a cell's highest filled and lowest empty levels at Γ. The gap without tail states leaves about four orbitals per hundred atoms out of each band. The formation energy is from the elements' crystals, with no correction. The quench is many orders of magnitude faster than any real melt's, and the glass has no hydrogen or pores, so a deposited film may be denser or lighter. This composition may crystallise or unmix when it is really melted. In tests r²SCAN-D3 lowered the potential's resting cells by 20 to 75 meV/atom, so the potential's structures are approximate.", "check_against_measurements": "None of these values has been checked against measurements.", "atoms_in_the_cell": {"As": 23, "Ga": 7, "Se": 47, "Si": 4}, "shows_crystalline_order": false, "formation_energy_ev_per_atom": -0.195, "r2scan_gap_ev": 0.352, "r2scan_gap_without_tail_states_ev": 1.595, "hse06_gap_ev": 0.651, "hse06_gap_without_tail_states_ev": 2.083, "relaxation": {"converged": true, "steps": 23, "energy_change_ev": -2.191, "largest_force_left_ev_per_angstrom": 0.048}, "structure_from_the_learned_potential": {"cubic_cell_side_angstrom": 13.392, "positions_angstrom": {"As": [[5.826, 10.305, 7.506], [2.222, 11.017, 5.052], [12.86, 4.595, 7.47], [7.716, 6.785, 4.957], [10.016, 1.722, 3.143], [11.559, 12.292, 7.314], [11.376, 3.88, 0.617], [10.9, 7.461, 2.06], [6.422, 0.661, 7.537], [0.239, 1.251, 4.348], [8.779, 8.414, 1.066], [9.535, 7.613, 7.883], [8.5, 4.386, 11.036], [7.139, 10.057, 9.686], [12.116, 8.327, 10.167], [11.9, 6.314, 0.051], [3.968, 0.138, 7.118], [12.991, 3.213, 2.645], [5.742, 6.207, 11.576], [2.185, 6.844, 12.243], [11.525, 5.118, 5.412], [1.946, 2.996, 1.869], [5.003, 5.101, 7.13]], "Ga": [[8.535, 12.17, 1.344], [13.306, 8.911, 6.41], [2.161, 6.617, 8.704], [12.313, 12.612, 10.675], [11.18, 1.405, 6.959], [4.501, 0.701, 10.616], [5.438, 11.001, 12.723]], "Se": [[5.246, 9.409, 10.926], [4.325, 5.522, 4.805], [10.875, 12.615, 0.784], [3.777, 11.41, 8.246], [13.314, 5.255, 3.801], [7.665, 5.659, 12.935], [9.61, 4.003, 2.206], [4.617, 11.121, 4.574], [11.464, 7.5, 5.666], [4.489, 2.251, 12.456], [12.394, 1.518, 11.426], [6.653, 0.078, 9.833], [4.787, 0.05, 1.871], [1.673, 11.318, 2.696], [10.62, 9.602, 8.775], [3.349, 12.254, 11.932], [4.046, 5.657, 13.236], [8.221, 8.855, 6.097], [0.064, 2.255, 6.572], [9.537, 2.286, 5.41], [9.937, 12.625, 10.251], [11.237, 6.207, 9.536], [0.766, 8.739, 8.758], [0.147, 12.511, 8.604], [12.283, 9.419, 1.943], [7.343, 12.005, 6.697], [0.797, 6.199, 0.757], [6.234, 4.245, 10.192], [8.712, 2.224, 12.116], [5.464, 7.506, 4.422], [7.329, 12.358, 12.674], [1.315, 1.028, 0.628], [10.015, 2.684, 8.731], [13.16, 10.815, 12.064], [1.538, 5.425, 6.72], [1.623, 5.221, 10.59], [7.431, 5.313, 6.847], [3.145, 1.56, 8.84], [8.498, 10.156, 2.682], [12.441, 11.055, 5.476], [4.753, 9.695, 1.205], [1.983, 8.656, 5.206], [9.759, 9.372, 12.454], [7.802, 7.743, 9.655], [7.913, 0.663, 2.777], [2.463, 1.976, 4.01], [4.477, 7.152, 8.272]], "Si": [[10.279, 1.456, 10.624], [3.458, 0.55, 0.086], [11.427, 10.53, 0.121], [3.937, 11.392, 2.43]]}}, "structure_relaxed_by_dft": {"cubic_cell_side_angstrom": 13.392, "positions_angstrom": {"As": [[6.554, 11.273, 8.378], [2.228, 11.032, 5.288], [12.838, 4.576, 7.581], [7.613, 7.321, 5.03], [9.945, 1.442, 3.024], [11.69, 12.228, 7.558], [11.447, 3.643, 0.744], [10.921, 7.345, 2.057], [6.31, 1.067, 7.462], [0.236, 1.248, 4.038], [8.806, 8.261, 1.011], [9.382, 7.749, 7.892], [8.34, 4.251, 10.882], [7.526, 9.68, 10.611], [12.283, 8.012, 10.055], [11.807, 6.072, 0.061], [3.98, 0.19, 7.075], [13.116, 3.422, 2.627], [5.623, 5.993, 11.5], [2.164, 6.913, 12.297], [11.502, 5.223, 5.522], [2.061, 3.105, 1.882], [4.941, 5.264, 7.033]], "Ga": [[8.533, 12.034, 1.217], [13.337, 8.831, 6.352], [2.206, 6.696, 8.655], [12.571, 12.639, 10.808], [11.051, 1.281, 6.777], [4.441, 0.803, 10.603], [5.163, 10.974, 12.852]], "Se": [[5.298, 9.225, 11.193], [4.394, 5.652, 4.69], [10.813, 12.537, 0.605], [4.168, 11.366, 8.054], [13.26, 5.415, 3.862], [7.475, 5.295, 12.89], [9.701, 3.812, 2.358], [4.555, 11.198, 4.612], [11.399, 7.612, 5.624], [4.595, 2.283, 12.45], [12.639, 1.61, 11.237], [6.651, 0.151, 9.687], [4.662, 0.071, 1.876], [1.427, 11.743, 3.084], [10.651, 9.513, 8.976], [3.29, 12.371, 11.827], [4.062, 5.797, 13.353], [7.999, 9.27, 6.505], [13.313, 1.902, 6.29], [9.287, 1.782, 5.306], [10.197, 12.567, 10.216], [11.504, 5.912, 9.232], [0.789, 8.764, 8.684], [0.314, 12.304, 8.662], [12.381, 9.211, 1.821], [7.541, 12.577, 6.611], [0.764, 5.983, 0.676], [6.092, 3.99, 10.035], [8.951, 2.191, 12.006], [5.32, 7.755, 4.403], [7.197, 12.11, 12.597], [1.3, 1.181, 0.628], [10.027, 2.518, 8.546], [13.327, 10.786, 12.121], [1.483, 5.463, 6.773], [1.705, 5.365, 10.563], [7.328, 5.517, 6.59], [3.061, 1.525, 8.813], [8.459, 10.054, 2.568], [12.181, 10.959, 5.649], [4.019, 9.823, 1.176], [1.977, 8.666, 5.156], [9.903, 9.154, 12.456], [7.746, 7.496, 9.71], [7.828, 0.609, 2.421], [2.429, 2.156, 4.108], [4.473, 7.317, 8.165]], "Si": [[10.513, 1.435, 10.495], [3.448, 0.63, 0.052], [11.536, 10.471, 0.087], [3.641, 11.553, 2.562]]}}, "run_times": ["a learned potential's quench at 0.5 K/ps in LAMMPS, 4 melts to a run, 4 runs (400 atoms): 5,657 to 5,842 s each on 4 vCPUs (AMD EPYC).", "a learned potential's quench of 6 small cells in LAMMPS (81 atoms): 208 s on 4 vCPUs (AMD EPYC).", "r²SCAN-D3 relaxation, 6 runs (81 atoms): 57 to 414 s each on 16 vCPUs (AMD EPYC, Intel Xeon).", "r²SCAN-D3 single point, 6 runs (81 atoms): 9 to 54 s each on 16 vCPUs (AMD EPYC, Intel Xeon).", "HSE06 single point, 6 runs (81 atoms): 29 to 88 s each on 16 vCPUs (AMD EPYC, Intel Xeon)."]}